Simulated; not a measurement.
{"series": "Diffusion of O along the (11-21)[1-100] symmetric tilt boundary of metals", "what_changes": "the host", "about": "These values are gathered from the members' own records, and the series may have further members that aren't given here. A pair of members is compared in the methods that have both. The methods disagree on it if two put it in opposite orders, each by more than any stated margin, and it's otherwise too close to tell if one is within that margin. Signs are counted likewise. A percentage is null where the mean size is within the margin. Agreement between methods doesn't show that they're right.", "quantities": [{"quantity": "activation energy in the easiest direction, in eV", "methods_and_checks": [{"for": ["Ti (hcp)", "Ru (hcp)"], "about": "r²SCAN forms and saddles in the DFT code, from a learned potential's search, with the other methods as single points on those structures, scaled to their own lattices. They're at 0 K, with one defect in a small periodic cell. Each activation energy counts from the lowest state in its own cell, so a boundary that binds the mover can have a higher one than the crystal and still carry more. H, B, C, N and O were made to travel only as interstitials. This sort missed its lab check, of activation energies in metals. Differences between guests in one metal were off by 0.41 eV, or 148% of their measured size. Differences between metals' self-diffusion were off by 0.50 eV, or 54% of their measured size. Most guests' measurements are of the triple product, which includes segregation, and were compared with the route's top over the guest in the perfect crystal. The median of three of our higher-energy boundaries stood for a polycrystal. Each was taken in its easiest direction, though a real polycrystal needs the harder ones too."}, {"for": ["Co (hcp)"], "about": "Each activation energy counts from the lowest state in its own cell, so a boundary that binds the mover can have a higher one than the crystal and still carry more. H, B, C, N and O were made to travel only as interstitials. This sort missed its lab check, of activation energies in metals. Differences between guests in one metal were off by 0.41 eV, or 148% of their measured size. Differences between metals' self-diffusion were off by 0.50 eV, or 54% of their measured size. Most guests' measurements are of the triple product, which includes segregation, and were compared with the route's top over the guest in the perfect crystal. The median of three of our higher-energy boundaries stood for a polycrystal. Each was taken in its easiest direction, though a real polycrystal needs the harder ones too."}], "members": [{"member": "Ti (hcp)", "r²SCAN": 1.76, "PBEsol": 1.93, "RPBE": 2.14}, {"member": "Co (hcp)"}, {"member": "Ru (hcp)", "r²SCAN": 0.97, "PBEsol": 0.95, "RPBE": 0.88}]}, {"quantity": "segregation energy of the lowest state, in eV (negative where it's bound)", "methods_and_checks": [{"for": ["Ti (hcp)", "Ru (hcp)"], "about": "r²SCAN forms and saddles in the DFT code, from a learned potential's search, with the other methods as single points on those structures, scaled to their own lattices. They're at 0 K, with one defect in a small periodic cell. Each activation energy counts from the lowest state in its own cell, so a boundary that binds the mover can have a higher one than the crystal and still carry more. H, B, C, N and O were made to travel only as interstitials. This sort missed its lab check, of activation energies in metals. Differences between guests in one metal were off by 0.41 eV, or 148% of their measured size. Differences between metals' self-diffusion were off by 0.50 eV, or 54% of their measured size. Most guests' measurements are of the triple product, which includes segregation, and were compared with the route's top over the guest in the perfect crystal. The median of three of our higher-energy boundaries stood for a polycrystal. Each was taken in its easiest direction, though a real polycrystal needs the harder ones too."}, {"for": ["Co (hcp)"], "about": "Each activation energy counts from the lowest state in its own cell, so a boundary that binds the mover can have a higher one than the crystal and still carry more. H, B, C, N and O were made to travel only as interstitials. This sort missed its lab check, of activation energies in metals. Differences between guests in one metal were off by 0.41 eV, or 148% of their measured size. Differences between metals' self-diffusion were off by 0.50 eV, or 54% of their measured size. Most guests' measurements are of the triple product, which includes segregation, and were compared with the route's top over the guest in the perfect crystal. The median of three of our higher-energy boundaries stood for a polycrystal. Each was taken in its easiest direction, though a real polycrystal needs the harder ones too."}], "members": [{"member": "Ti (hcp)", "r²SCAN": 0.02, "PBEsol": -0.04, "RPBE": -0.09}, {"member": "Co (hcp)"}, {"member": "Ru (hcp)", "r²SCAN": -0.6, "PBEsol": -0.63, "RPBE": -0.57}]}, {"quantity": "activation energy in the easiest direction less the perfect crystal's, in eV", "methods_and_checks": [{"for": ["Ti (hcp)", "Ru (hcp)"], "about": "r²SCAN forms and saddles in the DFT code, from a learned potential's search, with the other methods as single points on those structures, scaled to their own lattices. They're at 0 K, with one defect in a small periodic cell. Each activation energy counts from the lowest state in its own cell, so a boundary that binds the mover can have a higher one than the crystal and still carry more. H, B, C, N and O were made to travel only as interstitials. This sort missed its lab check, of activation energies in metals. Differences between guests in one metal were off by 0.41 eV, or 148% of their measured size. Differences between metals' self-diffusion were off by 0.50 eV, or 54% of their measured size. Most guests' measurements are of the triple product, which includes segregation, and were compared with the route's top over the guest in the perfect crystal. The median of three of our higher-energy boundaries stood for a polycrystal. Each was taken in its easiest direction, though a real polycrystal needs the harder ones too."}, {"for": ["Co (hcp)"], "about": "Each activation energy counts from the lowest state in its own cell, so a boundary that binds the mover can have a higher one than the crystal and still carry more. H, B, C, N and O were made to travel only as interstitials. This sort missed its lab check, of activation energies in metals. Differences between guests in one metal were off by 0.41 eV, or 148% of their measured size. Differences between metals' self-diffusion were off by 0.50 eV, or 54% of their measured size. Most guests' measurements are of the triple product, which includes segregation, and were compared with the route's top over the guest in the perfect crystal. The median of three of our higher-energy boundaries stood for a polycrystal. Each was taken in its easiest direction, though a real polycrystal needs the harder ones too."}], "members": [{"member": "Ti (hcp)", "r²SCAN": -0.5, "PBEsol": -0.27, "RPBE": 0.2}, {"member": "Co (hcp)"}, {"member": "Ru (hcp)", "r²SCAN": -0.16, "PBEsol": -0.08, "RPBE": -0.1}]}, {"quantity": "activation energy of that mover's dilute flux in the easiest direction less the perfect crystal's, in eV (with the segregation energy counted)", "methods_and_checks": [{"for": ["Ti (hcp)", "Ru (hcp)"], "about": "r²SCAN forms and saddles in the DFT code, from a learned potential's search, with the other methods as single points on those structures, scaled to their own lattices. They're at 0 K, with one defect in a small periodic cell. Each activation energy counts from the lowest state in its own cell, so a boundary that binds the mover can have a higher one than the crystal and still carry more. H, B, C, N and O were made to travel only as interstitials. This sort missed its lab check, of activation energies in metals. Differences between guests in one metal were off by 0.41 eV, or 148% of their measured size. Differences between metals' self-diffusion were off by 0.50 eV, or 54% of their measured size. Most guests' measurements are of the triple product, which includes segregation, and were compared with the route's top over the guest in the perfect crystal. The median of three of our higher-energy boundaries stood for a polycrystal. Each was taken in its easiest direction, though a real polycrystal needs the harder ones too."}, {"for": ["Co (hcp)"], "about": "Each activation energy counts from the lowest state in its own cell, so a boundary that binds the mover can have a higher one than the crystal and still carry more. H, B, C, N and O were made to travel only as interstitials. This sort missed its lab check, of activation energies in metals. Differences between guests in one metal were off by 0.41 eV, or 148% of their measured size. Differences between metals' self-diffusion were off by 0.50 eV, or 54% of their measured size. Most guests' measurements are of the triple product, which includes segregation, and were compared with the route's top over the guest in the perfect crystal. The median of three of our higher-energy boundaries stood for a polycrystal. Each was taken in its easiest direction, though a real polycrystal needs the harder ones too."}], "members": [{"member": "Ti (hcp)", "r²SCAN": -0.48, "PBEsol": -0.31, "RPBE": 0.12}, {"member": "Co (hcp)"}, {"member": "Ru (hcp)", "r²SCAN": -0.77, "PBEsol": -0.72, "RPBE": -0.67}]}]}